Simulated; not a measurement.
{"material": "Fm-3m Al(100) on P-4m2 InGaAs₂(112) [zincblende (110)]", "family": "metals on semiconductors and insulators", "design": {"substrate": "InGaAs2", "film": "Al", "fit": 1}, "method": "One abrupt interface between two stoichiometric slabs in vacuum, at 0 K, with the film strained to the substrate. Indices are on the axes of each space group's standard setting. Each crystal was relaxed beforehand in r²SCAN+rVV10 in VASP. The learned potential PET-MAD ranked its faces and endings, and with D3 chose the arrangement, and but for magnetic metals and some other magnets set the film's thinning and inner displacements and each slab's far face, which DFT holds as they are. r²SCAN+rVV10 in our DFT code (PAW, 480 eV, dipole correction) relaxed up to 6 Å on each side of the interface, and the same atoms of each slab alone, for up to three pairs of endings. The values are those of the pair with the highest work of separation less the cost of its two cuts, which is the potential's less what the bare slabs gain in DFT. Band edges are those of the unstrained bulk crystals in HSE06, plus any spin–orbit shift from r²SCAN in VASP, lined up by the atoms' potentials in each slab's middle, and followed to the interface along any field there.", "check_against_measurements": {"summary": "The barriers were compared with published measurements on 249 pairs, whatever face was measured and with a pair's two barriers related by its measured gap, and were 0.45 eV off for electrons and 0.53 for holes (root mean square), with the largest misses on wide gaps. Their differences between two substrates under one metal beat predicting none, though for electrons only narrowly without the gaps of over 5 eV, but those between two metals on one substrate didn't: they were 0.44 eV off against 0.38, though 70% of those measured at 0.2 eV or more had the right sign. The works were compared with those of 62 pairs, mostly from liquid drops on ceramics or glass and then raised by 28% (the median by which the solid metals' calculated surface energies exceed their liquids' measured surface tensions), and were 0.76 J/m² too high on average, most of all on nitrides, SiC and diamond, and their differences were worse than predicting none (1.04 against 0.54 J/m²). The dipole is unchecked. Where two metals' barriers were calculated to differ by 0.65 eV or more, the measured difference was typically a third of that, so a ranking of metals is the calculation's, and may not hold in real contacts. The 25 electron barriers that were calculated at 0.6 eV or less, with 1.5 eV or more for holes, were 0.5 eV too low on average. About a fifth of the library was added after this comparison: most of its magnets, ordered alloys and semimetals, every crystal of over 24 atoms, and those with Pr, Nd or a noble gas. Eleven electron barriers with those metals, seven of them Cr's, were then 0.77 eV off, or 0.43 without Cr on BN, which was 2.2 eV too low. Three more were stopped unfinished.", "properties": {"electron barrier": {"bar": "missed, with an error in a change of substrate of 0.63 eV, against a bar of 0.40 and 1.31 for predicting no change", "least_change_taken_as_resolved": "0.65 eV"}, "hole barrier": {"bar": "missed, with an error in a change of substrate of 0.80 eV, against a bar of 0.40 and 1.71 for predicting no change", "least_change_taken_as_resolved": "0.8 eV"}}, "failed": {"a barrier's change between two metals on one substrate": "an error of 0.44 eV, against a bar of 0.40 and 0.38 for predicting no change", "work of separation": "an error in a change of 1.04 J/m², against a bar of 0.45 and 0.54 for predicting no change"}}, "warnings": ["InGaAs₂ is a small ordered cell, which stands for a crystal whose mixed atoms are usually disordered. Its gap and band edges may differ from a random one's by a few tenths of an eV.", "Nothing tests how far the two crystals would react in time, or whether this interface could be grown. Other faces, endings or oxygen contents can give very different values."], "caution": "Some of these results are doubtful; see the notes after them.", "substrate": {"formula": "InGaAs2", "space_group": "P-4m2", "lattice_lengths_A": [4.129, 4.129, 5.929], "face": "(112)", "cells_in_the_ending": 1, "outer_planes_before_relaxing": "InGaAs₂, InGaAs₂ at 2.2 Å", "on_the_relaxed_bare_face": "each element's outermost atom lies at a depth of 0.0 Å for As, 0.7 Å for In and 0.8 Å for Ga", "hse06_gap_eV": 0.56, "r2scan_rvv10_gap_without_spin_orbit_coupling_eV": 0.33, "spin_orbit_coupling_included": true, "bare_ionisation_energy_eV": 5.05, "bare_electron_affinity_eV": 4.49}, "film": {"formula": "Al", "space_group": "Fm-3m", "lattice_lengths_A": [3.978, 3.978, 3.978], "face": "(100)", "cells_in_the_ending": 1, "outer_planes_before_relaxing": "Al, Al at 2.0 Å", "note": "The lattice lengths are the unstrained crystal's, and the bare levels the strained film's.", "bare_work_function_eV": 4.35}, "fit": "6 cells of Al(100) on 1 of InGaAs₂(112), with [011] along [1-10], in 48.6 Å² and 80 atoms; the film is strained by +3.8% and −1.4% in the plane and −1.1% along its normal", "values": {"electron_barrier_eV": -0.1, "hole_barrier_eV": 0.66, "work_of_separation_J_per_m2": 1.02, "shortest_distance_across_A": 2.48, "interface_dipole_eV": -0.03}, "standard_errors": {"electron_barrier_eV": 0.2, "hole_barrier_eV": 0.2, "interface_dipole_eV": 0.2}, "definitions": {"electron_barrier_eV": "The substrate's conduction edge less the Fermi level.", "hole_barrier_eV": "The Fermi level less the substrate's valence edge.", "work_of_separation_J_per_m2": "The energy to part the interface into two relaxed slabs, with the film still strained.", "shortest_distance_across_A": "The shortest distance between an atom of the substrate and one of the film.", "interface_dipole_eV": "How far joining raises the film's levels against the substrate's, from where a common vacuum level puts them.", "standard_errors": "Rough allowances for tied endings, a field in a slab, charge in r²SCAN's bands or a semimetal's gap on the k-mesh. They aren't statistical, and leave out the method's own error."}, "search": ["the learned potential PET-MAD, with D3's dispersion, relaxed 32 placings, and has a work of separation of 1.21 J/m² for this one", "InGaAs₂ ends, before relaxing and in one cell of its face, in InGaAs₂, InGaAs₂ at 2.2 Å", "InGaAs₂'s indices are on its ordered cell's axes, and its (112) is the (110) face of its parent zincblende"], "other_endings": [], "bonding": "shortest distance across 2.48 Å (Al–As, the film's atom first); contacts within 1.17 times their covalent radii and 0.7 Å of both atoms' shortest: Al–As 6.2 per nm² at 2.48–2.69 Å, Al–Ga 2.1 per nm² at 2.53 Å, Al–In 2.1 per nm² at 2.68 Å", "structure": {"cell_A": [[5.839, 0.0, 0.0], [0.0, 8.321, 0.0], [0.0, 0.0, 48.0]], "symbols": "As In Ga As As In Ga As As In Ga As As In Ga As As In Ga As As In Ga As As In Ga As As In Ga As As In Ga As As In Ga As As In Ga As Al Al Al Al Al Al Al Al Al Al Al Al Al Al Al Al Al Al Al Al Al Al Al Al Al Al Al Al Al Al Al Al Al Al Al Al", "substrate_atoms": 44, "positions_from_the_learned_potential_A": [[4.31, 1.68, 7.33], [5.43, 3.92, 8.07], [5.42, 8.0, 8.14], [4.08, 6.08, 7.49], [1.47, 7.96, 9.67], [2.94, 1.8, 9.61], [2.93, 5.97, 9.68], [1.48, 3.97, 9.84], [4.37, 5.92, 11.72], [5.82, 8.09, 11.84], [5.82, 3.9, 11.84], [4.33, 1.92, 11.87], [1.46, 3.85, 13.81], [2.92, 6.02, 13.9], [2.92, 1.86, 13.9], [1.46, 8.18, 13.98], [4.38, 1.8, 15.89], [5.84, 3.97, 15.98], [-0.0, 8.13, 15.98], [4.38, 6.13, 16.06], [1.46, 8.08, 17.97], [2.92, 1.92, 18.06], [2.92, 6.08, 18.06], [1.46, 4.09, 18.14], [4.38, 6.03, 20.05], [-0.0, 8.19, 20.14], [5.84, 4.03, 20.14], [4.38, 2.04, 20.22], [1.46, 3.98, 22.13], [2.92, 6.15, 22.22], [2.92, 1.98, 22.22], [1.46, 8.31, 22.3], [4.37, 1.92, 24.22], [5.84, 4.08, 24.28], [5.81, 8.25, 24.26], [4.39, 6.24, 24.4], [1.46, 8.17, 26.25], [2.91, 2.01, 26.39], [2.9, 6.19, 26.37], [1.47, 4.2, 26.44], [4.19, 6.1, 28.51], [0.13, 8.2, 28.47], [0.09, 4.22, 28.46], [4.54, 2.14, 28.46], [5.3, 5.96, 40.67], [3.84, 7.35, 38.66], [5.3, 5.97, 36.66], [3.86, 7.34, 34.68], [5.31, 5.96, 32.66], [3.8, 7.37, 30.77], [5.3, 3.19, 40.67], [3.84, 4.58, 38.66], [5.3, 3.19, 36.66], [3.86, 4.58, 34.67], [5.27, 3.19, 32.64], [3.81, 4.62, 30.72], [5.3, 0.42, 40.67], [3.84, 1.8, 38.66], [5.3, 0.42, 36.66], [3.86, 1.81, 34.7], [5.26, 0.43, 32.68], [3.69, 1.8, 30.74], [2.38, 5.96, 40.67], [0.92, 7.35, 38.66], [2.38, 5.97, 36.66], [0.9, 7.35, 34.68], [2.42, 5.95, 32.73], [1.02, 7.36, 30.88], [2.38, 3.19, 40.67], [0.92, 4.58, 38.66], [2.38, 3.19, 36.66], [0.91, 4.58, 34.68], [2.38, 3.19, 32.74], [1.02, 4.54, 30.78], [2.38, 0.42, 40.67], [0.92, 1.8, 38.66], [2.38, 0.42, 36.66], [0.89, 1.82, 34.67], [2.37, 0.42, 32.79], [0.93, 1.77, 30.8]], "relaxed_positions_A": [[4.31, 1.68, 7.33], [5.43, 3.92, 8.07], [5.42, 8.0, 8.14], [4.08, 6.08, 7.49], [1.47, 7.96, 9.67], [2.94, 1.8, 9.61], [2.93, 5.97, 9.68], [1.48, 3.97, 9.84], [4.37, 5.92, 11.72], [5.82, 8.09, 11.84], [5.82, 3.9, 11.84], [4.33, 1.92, 11.87], [1.46, 3.85, 13.81], [2.92, 6.02, 13.9], [2.92, 1.86, 13.9], [1.46, 8.18, 13.98], [4.38, 1.8, 15.89], [5.84, 3.97, 15.98], [0.0, 8.13, 15.98], [4.38, 6.13, 16.06], [1.46, 8.08, 17.97], [2.92, 1.92, 18.06], [2.92, 6.08, 18.06], [1.46, 4.09, 18.14], [4.38, 6.03, 20.05], [0.0, 8.19, 20.14], [5.84, 4.03, 20.14], [4.38, 2.04, 20.22], [1.46, 3.98, 22.13], [2.92, 6.15, 22.22], [2.92, 1.98, 22.22], [1.46, 8.31, 22.3], [4.35, 1.91, 24.23], [5.84, 4.05, 24.29], [5.82, 8.25, 24.27], [4.41, 6.23, 24.38], [1.47, 8.16, 26.23], [2.94, 2.0, 26.44], [2.9, 6.18, 26.33], [1.49, 4.19, 26.44], [4.14, 6.09, 28.48], [0.17, 8.11, 28.46], [0.11, 4.25, 28.47], [4.64, 2.1, 28.46], [5.27, 5.97, 40.69], [3.81, 7.36, 38.68], [5.27, 5.98, 36.69], [3.83, 7.35, 34.7], [5.27, 5.98, 32.66], [3.77, 7.39, 30.74], [5.27, 3.2, 40.69], [3.81, 4.59, 38.68], [5.27, 3.2, 36.69], [3.84, 4.59, 34.69], [5.25, 3.21, 32.64], [3.79, 4.62, 30.72], [5.27, 0.43, 40.69], [3.81, 1.81, 38.68], [5.27, 0.43, 36.69], [3.83, 1.82, 34.72], [5.24, 0.44, 32.67], [3.66, 1.84, 30.71], [2.35, 5.97, 40.69], [0.89, 7.36, 38.68], [2.35, 5.98, 36.69], [0.88, 7.37, 34.7], [2.41, 5.97, 32.75], [1.03, 7.38, 30.89], [2.35, 3.2, 40.69], [0.89, 4.59, 38.68], [2.35, 3.2, 36.69], [0.88, 4.59, 34.69], [2.36, 3.2, 32.79], [1.03, 4.56, 30.8], [2.35, 0.43, 40.69], [0.89, 1.81, 38.68], [2.35, 0.43, 36.69], [0.87, 1.82, 34.7], [2.35, 0.45, 32.81], [0.94, 1.81, 30.8]], "largest_force_eV_per_A": 0.015}, "notes_on_the_results": {"known_limit": "Against measurements of liquid metals on crystals with a gap, this method's works of separation did worse than predicting no change. They are those of ideal, clean faces, and can be many times the measured ones, above all on diamond, SiC and nitrides. ", "warnings": ["The Fermi level has reached r²SCAN's own conduction band, whose carriers hold it back, so the barriers are less sure. The edges are read just behind the relaxed atoms.", "A negative barrier's size isn't reliable, since the edges were corrected after the charge had settled, and the k-mesh misses the band's extremum. It means that there is little or no barrier, and that the other is about the gap."]}, "run_times": ["structure search with the learned potential PET-MAD and D3 (80 atoms): 151 s on 16 vCPUs (AMD EPYC).", "r²SCAN+rVV10 potentials and edges of a bulk crystal in our DFT code (4 atoms): 6 s on 16 vCPUs (AMD EPYC).", "HSE06 band edges of a bulk crystal in our DFT code (4 atoms): 7 s on 16 vCPUs (AMD EPYC).", "r²SCAN+rVV10 relaxation of a slab in our DFT code, 3 runs (36 to 80 atoms): 19 to 131 s each on 16 vCPUs (AMD EPYC).", "r²SCAN+rVV10 single point of a slab in our DFT code, 3 runs (36 to 80 atoms): 13 to 110 s each on 16 vCPUs (AMD EPYC)."]}